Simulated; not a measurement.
{"series": "Bi clusters on 4H-SiC(0001), with one H on each top Si atom", "what_changes": "the number of atoms", "about": "These values are gathered from the members' own records, and the series may have further members that aren't given here. A pair of members is compared in the methods that have both. The methods disagree on it if two put it in opposite orders, each by more than any stated margin, and it's otherwise too close to tell if one is within that margin. Signs are counted likewise. A percentage is null where the mean size is within the margin. Agreement between methods doesn't show that they're right.", "quantities": [{"quantity": "heaped less flat, for the whole cluster (positive if flat is lower), in eV", "methods_and_checks": ["Slab DFT in our DFT code, on the lowest flat and heaped clusters that a search with learned potentials and DFT found. Each semilocal method relaxed those, and any hybrid's or VASP's values are single points. A positive binding is a gain. One that breaks or much stretches a bond of the slab counts as reacted, and is used only where no other was found, or where most clusters react. A cluster is heaped if an atom sits on top of others, or stands over 1.2 Å above one and clearly further from the slab, so an upright one counts. Any other is called flat, and can be tilted, puckered or even three-dimensional. Either may be a saddle. This method missed our own marks against measurements. In r²SCAN+rVV10, dimers' binding on metals had a median error of 47% (0.09 eV; always guessing the measured median gives 34%), too strong in 6 of 14, with the right sign in 10 of 11 changes over 0.1 eV. Lone atoms' binding, nearly all on metals, had a median error of 26% (0.53 eV; always guessing the measured median gives 15%), too strong in 21 of 26, with the right sign in 48 of 62 changes over 0.1 eV. Whether the flat cluster of six is the lower gave the observed wetting in 50 of 59 pairs, and wrongly said 'wets' in 9 and 'does not wet' in 0, while guessing that metals alone are wetted gets 50. No nitride, silica or passivated face was among these. The search can miss a form's lowest cluster, and the slab, its mesh or a sheet's cell can be too small. A search of twice the effort from another seed, on 25 random pairs whose surface mostly stays intact, ended over 0.1 eV lower for 8 of 129 structures and as much higher for 1 (by at most 1.2 eV, or 11% of that one's binding against free atoms). It found 6 forms that the first hadn't, and missed 3. With a denser mesh (and a metal one layer thicker) or a wider sheet, the binding per atom of 12 clusters of four against free atoms moved by at most 0.09 eV (2%). Heaped less flat moved by at most 0.11 eV (10% of its mean size), but for one case whose new search missed the lowest heap, by 2.0 eV."], "members": [{"member": "2 atoms", "note": "Its own record lists doubts.", "r²SCAN+rVV10": 0.06, "PBEsol": 0.0, "rev-vdW-DF2": 0.05, "HSE06+D3(BJ)": 0.13}, {"member": "3 atoms", "note": "Its own record lists doubts.", "r²SCAN+rVV10": 0.1, "PBEsol": 0.05, "rev-vdW-DF2": 0.1}, {"member": "4 atoms", "note": "Its own record lists doubts.", "r²SCAN+rVV10": -1.51, "PBEsol": -1.87, "rev-vdW-DF2": -1.66, "HSE06+D3(BJ)": -1.55}], "agreement": {"margin": 0.05, "all methods": {"on_each_member's_sign": {"agree": 1, "disagree": 0, "too_close_to_tell": 2}, "on_each_pair's_order": {"agree": 2, "disagree": 0, "too_close_to_tell": 1}}, "PBEsol against r²SCAN+rVV10": {"on_each_member's_sign": {"agree": 1, "disagree": 0, "too_close_to_tell": 2}, "on_each_pair's_order": {"agree": 2, "disagree": 0, "too_close_to_tell": 1}, "mean_difference": -0.157, "mean_absolute_difference_as_percent_of_the_mean_size": 28.1, "mean_absolute_difference_in_changes_between_members_as_percent_of_their_mean_size": 19.3}, "rev-vdW-DF2 against r²SCAN+rVV10": {"on_each_member's_sign": {"agree": 2, "disagree": 0, "too_close_to_tell": 1}, "on_each_pair's_order": {"agree": 2, "disagree": 0, "too_close_to_tell": 1}, "mean_difference": -0.0533, "mean_absolute_difference_as_percent_of_the_mean_size": 9.6, "mean_absolute_difference_in_changes_between_members_as_percent_of_their_mean_size": 9.3}, "HSE06+D3(BJ) against r²SCAN+rVV10": {"on_each_member's_sign": {"agree": 2, "disagree": 0}, "on_each_pair's_order": {"agree": 1, "disagree": 0}, "mean_difference": 0.015, "mean_absolute_difference_as_percent_of_the_mean_size": 7.0, "mean_absolute_difference_in_changes_between_members_as_percent_of_their_mean_size": 7.0}}}, {"quantity": "binding of the last atom, against a lone adatom, in eV", "methods_and_checks": ["Slab DFT in our DFT code, on the lowest flat and heaped clusters that a search with learned potentials and DFT found. Each semilocal method relaxed those, and any hybrid's or VASP's values are single points. A positive binding is a gain. One that breaks or much stretches a bond of the slab counts as reacted, and is used only where no other was found, or where most clusters react. A cluster is heaped if an atom sits on top of others, or stands over 1.2 Å above one and clearly further from the slab, so an upright one counts. Any other is called flat, and can be tilted, puckered or even three-dimensional. Either may be a saddle. This method missed our own marks against measurements. In r²SCAN+rVV10, dimers' binding on metals had a median error of 47% (0.09 eV; always guessing the measured median gives 34%), too strong in 6 of 14, with the right sign in 10 of 11 changes over 0.1 eV. Lone atoms' binding, nearly all on metals, had a median error of 26% (0.53 eV; always guessing the measured median gives 15%), too strong in 21 of 26, with the right sign in 48 of 62 changes over 0.1 eV. Whether the flat cluster of six is the lower gave the observed wetting in 50 of 59 pairs, and wrongly said 'wets' in 9 and 'does not wet' in 0, while guessing that metals alone are wetted gets 50. No nitride, silica or passivated face was among these. The search can miss a form's lowest cluster, and the slab, its mesh or a sheet's cell can be too small. A search of twice the effort from another seed, on 25 random pairs whose surface mostly stays intact, ended over 0.1 eV lower for 8 of 129 structures and as much higher for 1 (by at most 1.2 eV, or 11% of that one's binding against free atoms). It found 6 forms that the first hadn't, and missed 3. With a denser mesh (and a metal one layer thicker) or a wider sheet, the binding per atom of 12 clusters of four against free atoms moved by at most 0.09 eV (2%). Heaped less flat moved by at most 0.11 eV (10% of its mean size), but for one case whose new search missed the lowest heap, by 2.0 eV."], "members": [{"member": "2 atoms", "note": "Its own record lists doubts.", "r²SCAN+rVV10": 2.17, "PBEsol": 3.01, "rev-vdW-DF2": 2.86, "HSE06+D3(BJ)": 2.23}, {"member": "3 atoms", "note": "Its own record lists doubts.", "r²SCAN+rVV10": 2.16, "PBEsol": 2.48, "rev-vdW-DF2": 2.24}, {"member": "4 atoms", "note": "Its own record lists doubts.", "r²SCAN+rVV10": 3.32, "PBEsol": 3.99, "rev-vdW-DF2": 3.61}], "agreement": {"margin": 0.05, "all methods": {"on_each_member's_sign": {"agree": 3, "disagree": 0}, "on_each_pair's_order": {"agree": 2, "disagree": 0, "too_close_to_tell": 1}}, "PBEsol against r²SCAN+rVV10": {"on_each_member's_sign": {"agree": 3, "disagree": 0}, "on_each_pair's_order": {"agree": 2, "disagree": 0, "too_close_to_tell": 1}, "mean_difference": 0.61, "mean_absolute_difference_as_percent_of_the_mean_size": 23.9, "mean_absolute_difference_in_changes_between_members_as_percent_of_their_mean_size": 44.8}, "rev-vdW-DF2 against r²SCAN+rVV10": {"on_each_member's_sign": {"agree": 3, "disagree": 0}, "on_each_pair's_order": {"agree": 2, "disagree": 0, "too_close_to_tell": 1}, "mean_difference": 0.353, "mean_absolute_difference_as_percent_of_the_mean_size": 13.9, "mean_absolute_difference_in_changes_between_members_as_percent_of_their_mean_size": 52.6}}}]}